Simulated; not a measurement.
{"what": "One Ar atom of 25 eV hits Si(100)-(2×1), with one OH and one H on each dimer, and every OH on the same side of the row, along the normal, as an ion from a plasma would", "aimed_at": "a point 0.1 Å from the highest Si atom", "series": "Other records change one of the energy, the projectile, the angle, the aim and the surface.", "method": "Born–Oppenheimer dynamics on r²SCAN forces from plane-wave PAW DFT in VASP, at a cutoff of 400 eV, with the PAW files Si_GW, H_GW, O_GW_new and Ar_GW, the Γ point, Gaussian smearing of 0.08 eV and no dipole correction. Our script moved the atoms by velocity Verlet, with a varying time step. The slab was relaxed in r²SCAN, to forces of 0.03 eV/Å, and starts at rest, with no thermal or zero-point motion. The Ar arrives as a neutral atom with 25 eV far from the surface, and stands for an ion that has been neutralised on its way in. The atoms at the slab's back are on weak springs, with friction and a mass of at least 16 daltons, so that they take up the shock as a deep solid would. Atoms over 6.1 Å to the side of the first contact have a weaker friction, which takes up what would have spread sideways, unless the projectile has touched them or they're off their sites. Spin-polarised states are tried as atoms come loose. They're also tried every 70 steps while a bond is broken. If a trial's state is lower, and the atom or group that gains the moment is loose, that gets the difference back as motion, having been pulled back by too high a state. Otherwise the difference is lost. Whatever comes clear of the slab is taken out of the cell, and its energy is corrected for the rest of its way by calculating it and the slab apart. The run ends 60 fs after the last atom had 1 eV or was on its way out, or at a limit of time or steps. It goes on for up to 510 fs after the hardest collision while a halogen, or a projectile heavier than He, is driven in and most of the energy is potential, since it may then rebound. If a bond has changed, an atom other than H is over 2 Å from its place, or the slab has gained or lost an atom, it's then relaxed with its back held, which is a sudden quench.", "surface": "The slab was cut from the bulk crystal, with 7 atomic layers and an H-capped back. The lowest 2 layers and their H are held. The best arrangements from annealing with the learned potential PET-MAD-S were at most 0.01 eV lower in DFT. For this impact it was repeated sideways, to 2 times the area and thickened by 2.7 Å of its crystal. The cell is Si₁₄₄O₈H₄₈, over 236 Å², and 13.7 Å thick. Here only 64 atoms count as its back, and the rest are free.", "known_errors": "This is one trajectory, and no yield or mean. The first collision changes smoothly with the aim and the energy, but what leaves and what damage stays can change wholly with a shift of a few tenths of an Å, as a real surface's vibrations would bring. The surface is undamaged, where one under a plasma is soon disordered. The electrons stay in their ground state, so an ion's neutralisation energy and any heating of the electrons are left out. Along the part of its path that lies no more than 1 Å outside the slab, Lindhard and Scharff's formula puts the projectile's loss to them at 0.6 eV (2% of its energy), which is only a rough guide for so slow an atom. The usual cells' sizes and frictions were tested with the learned potential NEP89 and a ZBL repulsion, on 780 impacts of Ar at 25 to 75 eV on 13 surfaces, against cells of about 800 to 1,500 atoms, which for the amorphous ones were wider but no deeper. The projectile's fate was the same in 97%, and the energy that it kept differed by a mean 0.4% of the impact's. Where either cell lost an atom off its top, both lost as many in about 70%. The counts of broken bonds differed by 28% of their mean. This sort of impact hasn't been checked against measurements.", "doubts": ["Some of these results are doubtful; see the notes after them."], "depths": "Depths count down from the host's top, which is the highest atom of its own elements in the slab at rest, outside any loose molecule, and are negative above that. Bonds are judged by distance.", "first_atoms_near_the_line_of_flight_in_r²SCAN": [{"atom": "H", "depth_Å": -2.03, "off_the_line_by_Å": 0.97, "bonded_to": "1 O", "its_shortest_bond_Å": 0.97, "Bader_charge_e": 0.66}, {"atom": "O", "depth_Å": -1.53, "off_the_line_by_Å": 0.73, "bonded_to": "1 Si and 1 H", "its_shortest_bond_Å": 0.97, "Bader_charge_e": -1.46}, {"atom": "Si", "depth_Å": 0.0, "off_the_line_by_Å": 0.1, "bonded_to": "3 Si and 1 O", "its_shortest_bond_Å": 1.67, "Bader_charge_e": 0.8}, {"atom": "Si", "depth_Å": 1.22, "off_the_line_by_Å": 1.95, "bonded_to": "4 Si", "its_shortest_bond_Å": 2.35}], "outcome_in_r²SCAN": "The Ar is reflected, and keeps 0.73 eV (2.9% of its energy). Nothing else leaves within 403 fs. Once relaxed, atoms of the slab that have moved by over 1 Å: 1 O and 2 H (the deepest began 1.4 Å above the host's top). The furthest move is 9.28 Å. Bonds between its remaining atoms that are broken: 2 Si–Si, 1 Si–O, 1 Si–H and 1 O–H. New ones: 3 Si–H and 2 Si–O (1.50 to 1.64 Å).", "the_trajectory_in_r²SCAN": {"fs": 403, "steps": 334, "the_projectile's_greatest_depth_Å": -0.92, "its_closest_approaches_Å": {"H": 1.73, "O": 1.7, "Si": 2.16}, "falls_to_a_lower_electronic_state": ["0.01 eV at 152 fs"], "what_came_clear": [{"what": "Ar", "through": "the top", "clear_after_fs": 344, "kinetic_energy_far_away_eV": 0.73, "degrees_from_the_normal": 11, "turned_by_degrees": 169, "cost_of_the_rest_of_its_way_when_taken_out_eV": 0.01}], "greatest_kinetic_energy_of_one_of_the_slab's_atoms_eV": {"Si": {"in_the_trajectory": 4.13, "from_a_head-on_collision_of_two_free_atoms": 24.24}, "O": {"in_the_trajectory": 11.64, "from_a_head-on_collision_of_two_free_atoms": 20.42}, "H": {"in_the_trajectory": 1.37, "from_a_head-on_collision_of_two_free_atoms": 2.4}}, "where_the_energy_is_at_the_end_eV": {"the_motion_of_all_that_left": 0.73, "the_motion_of_all_that_stayed": 5.5, "potential_energy": 11.34, "taken_up_by_friction": 7.94, "lost_in_changes_of_electronic_state": 0.01, "lost_by_the_total's_error": -0.51}, "some_steps": {"columns": ["fs", "the projectile's depth, Å", "its kinetic energy, eV", "its nearest atom, Å", "the slab's kinetic energy, eV", "the potential energy, eV"], "rows": [[1.2, -4.85, 25.01, "H 2.98", 0.0, -0.01], [7.1, -4.21, 24.88, "H 2.38", 0.0, 0.12], [13.0, -3.56, 23.44, "H 1.87", 0.07, 1.47], [20.3, -2.85, 15.26, "O 1.71", 2.98, 6.78], [21.4, -2.76, 13.8, "O 1.70", 4.09, 7.13], [29.2, -2.24, 8.5, "O 2.13", 13.28, 3.27], [39.3, -1.71, 6.36, "Si 2.21", 13.14, 5.62], [53.0, -1.19, 2.25, "Si 2.19", 13.29, 9.66], [128.1, -1.19, 0.4, "H 3.14", 6.61, 17.11], [209.5, -2.23, 0.52, "H 2.96", 7.27, 14.4], [247.2, -2.84, 0.62, "H 2.59", 7.5, 13.0], [313.6, -4.04, 0.74, "H 3.47", 5.61, 13.33], [354.4, null, null, null, 6.17, 11.78], [395.7, null, null, null, 5.39, 11.61]]}}, "the_hardest_collision": {"about": "The step with the greatest force on the projectile, before anything had left. Its potential energy counts from the slab at rest and the projectile far away, and is a single point in each method on r²SCAN's structures. ", "fs": 21.4, "depth_Å": -2.76, "nearest_atom": "O", "distance_Å": 1.7, "r²SCAN_force_eV_per_Å": 20.9, "the_projectile's_kinetic_energy_eV": 13.8, "potential_energy_eV": {"r²SCAN": 7.13, "r²SCAN+rVV10": 7.03, "PBEsol": 6.69, "RPBE": 7.41}, "the_methods'_spread": "0.72 eV, which is 3% of the impact's energy"}, "afterwards": {"about": "The slab was relaxed in r²SCAN to forces of 0.05 eV/Å, which can leave a few tenths of an eV of strain. The lasting energy is that of this slab, and of each atom or group that was taken out, relaxed and at rest, over the untouched slab's and the free projectile's. The other methods' are single points on r²SCAN's structures. One k-point couples the damage to its periodic images, so each method's value includes +0.18 eV, by which a shifted 2×2 mesh changes r²SCAN's on the same structures.", "lasting_energy_eV (negative is downhill)": {"r²SCAN": 3.38, "r²SCAN+rVV10": 3.33, "PBEsol": 3.15, "RPBE": 3.58}, "methods_on_its_sign": "they agree", "starting_places_with_no_like_atom_within_1_Å": "1 O and 2 H", "the_furthest_moves_of_over_1_Å": ["H from -0.08 0.97 2.03 to -7.71 0.83 -3.23", "O from -0.64 0.35 1.53 to -5.29 4.17 -2.95", "H from 1.99 -2.10 1.40 to -0.47 0.29 1.35"]}, "starting_structure": {"about": "36 atoms at and beneath the first contact, relaxed in r²SCAN. All places are in Cartesian Å, with x and y from the aim, and z from the host's top. The line of flight crosses x = y = 0 at z = 0.00.", "cell": [[10.872, 10.872, 0.0], [-10.872, 10.872, 0.0], [0.0, 0.0, 27.7]], "r²SCAN_gap_on_these_k-points_eV": 1.26, "atoms": ["H -0.08 0.97 2.03", "H -2.78 -1.72 2.01", "H 2.65 3.72 2.02", "O 2.10 3.08 1.53", "O -0.64 0.35 1.53", "O -3.34 -2.35 1.53", "H 1.99 -2.10 1.40", "H 4.71 0.61 1.40", "H -3.45 3.33 1.40", "H -0.73 -4.82 1.40", "Si -0.09 -0.03 0.00", "Si 1.63 -1.74 -0.01", "Si 2.63 2.69 0.00", "Si -2.81 -2.75 0.00", "Si 4.35 0.98 -0.01", "Si -1.09 -4.46 -0.01", "Si -3.81 3.70 -0.01", "Si 3.42 -0.82 -1.21", "Si 0.71 -3.54 -1.21", "Si -2.01 4.62 -1.21", "Si -4.73 1.90 -1.21", "Si 0.85 1.75 -1.22", "Si -1.87 -0.97 -1.23", "Si 3.56 4.47 -1.23", "Si -0.58 3.19 -2.45", "Si 4.86 -2.25 -2.46", "Si -3.30 0.47 -2.46", "Si 2.14 -4.97 -2.46", "Si 2.14 0.46 -2.71", "Si -0.58 -2.26 -2.71", "Si -1.94 1.83 -3.85", "Si 0.78 4.55 -3.85", "Si 0.77 -0.89 -4.03", "Si 3.49 1.83 -4.03", "Si -1.94 -3.61 -4.03", "Si -0.61 0.50 -5.30"]}, "notes_on_the_results": {"doubts": ["The total energy rose by up to 0.52 eV (2% of the impact's energy)."]}, "run_times": ["r²SCAN relaxation in VASP (200 atoms): 1,423 s on 32 vCPUs (AMD EPYC).", "single points of a free atom or molecule in VASP, in several spin states (r²SCAN) (1 atoms): 32 s on 16 vCPUs (AMD EPYC).", "a leg of a r²SCAN trajectory in VASP, 7 runs (201 atoms): 1,140 to 7,611 s each on 32 vCPUs (AMD EPYC, Intel Xeon).", "r²SCAN relaxation in VASP, after an impact (200 atoms): 3,548 s on 32 vCPUs (Intel Xeon).", "single points in VASP (r²SCAN, r²SCAN+rVV10, PBEsol, RPBE), 3 runs (200 to 201 atoms): 561 to 862 s each on 32 vCPUs (AMD EPYC, Intel Xeon).", "single points of a free atom or molecule in VASP, in several spin states (r²SCAN, r²SCAN+rVV10, PBEsol, RPBE) (1 atoms): 54 s on 16 vCPUs (AMD EPYC).", "single point in VASP (r²SCAN), 2 runs (200 atoms): 717 to 728 s each on 32 vCPUs (AMD EPYC).", "r²SCAN single point in VASP, with Bader's charges by critic2 (200 atoms): 351 s on 32 vCPUs (AMD EPYC)."]}